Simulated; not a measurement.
{"material": "R-3m KErTe₂(0001) on P6₃/mmc MoSe₂(0001)", "family": "junctions of semiconductors and insulators", "design": {"substrate": "MoSe2", "film": "KErTe2", "fit": 1}, "method": "One abrupt interface between two stoichiometric slabs in vacuum, at 0 K, with the film strained to the substrate. Indices are on the axes of each space group's standard setting. Each crystal was relaxed beforehand in r²SCAN+rVV10 in VASP. The learned potential PET-MAD ranked its faces and endings, and with D3 chose the arrangement, and but for magnetic metals and some other magnets set the film's thinning and inner displacements and each slab's far face, which DFT holds as they are. r²SCAN+rVV10 in our DFT code (PAW, 480 eV, dipole correction) relaxed up to 6 Å on each side of the interface, and the same atoms of each slab alone, for up to three pairs of endings. The values are those of the pair with the highest work of separation less the cost of its two cuts, which is the potential's less what the bare slabs gain in DFT. Band edges are those of the unstrained bulk crystals in HSE06, plus any spin–orbit shift from r²SCAN in VASP, lined up by the atoms' potentials in each slab's middle, and followed to the interface along any field there.", "check_against_measurements": {"summary": "The valence offsets were compared with published measurements on 103 pairs, whatever face was measured, and the conduction offsets on 40, many of them derived from measured gaps. They were 0.91 and 0.93 eV off (root mean square). Half of the valence offsets were within 0.38 eV, but 19 missed by over 1 eV, and the worst by 3.9 eV. Sorted afterwards, those with a face that is said to be made neutral by a partly filled plane, or with a warning of a field, did no better than predicting no change, and those with a gap of over 6 eV were about 1.2 eV off. The work and the dipole are unchecked. About a fifth of the library was added after this comparison: most of its magnets, ordered alloys and semimetals, every crystal of over 24 atoms, and those with Pr, Nd or a noble gas.", "properties": {"valence offset": {"bar": "missed, with a mean error in a change of 0.92 eV, against a bar of 0.35 and 1.76 for predicting no change", "least_change_taken_as_resolved": "0.95 eV"}, "conduction offset": {"bar": "missed, with a mean error in a change of 0.70 eV, against a bar of 0.35 and 1.42 for predicting no change", "least_change_taken_as_resolved": "0.95 eV"}}}, "known_limit": "Where our DFT code holds a lanthanide's 4f shell in the core, it uses pslibrary's PAW files with an added f projector. That projector was set by agreement with VASP, so a repeat in VASP isn't wholly independent.", "warnings": ["The 4f electrons of Er are held in the core, as for a trivalent atom, by pslibrary's PAW files with an added f projector that was set by agreement with VASP.", "Nothing tests how far the two crystals would react in time, or whether this interface could be grown. Other faces, endings or oxygen contents can give very different values."], "caution": "Some of these results are doubtful; see the notes after them.", "substrate": {"formula": "MoSe2", "space_group": "P6_3/mmc", "lattice_lengths_A": [3.31, 3.31, 13.126], "face": "(0001)", "cells_in_the_ending": 1, "outer_planes_before_relaxing": "Se, Mo at 1.7 Å", "on_the_relaxed_bare_face": "each element's outermost atom lies at a depth of 0.0 Å for Se and 1.7 Å for Mo", "hse06_gap_eV": 1.4, "r2scan_rvv10_gap_without_spin_orbit_coupling_eV": 1.0, "spin_orbit_coupling_included": true, "bare_ionisation_energy_eV": 5.4, "bare_electron_affinity_eV": 4.0}, "film": {"formula": "KErTe2", "space_group": "R-3m", "lattice_lengths_A": [4.428, 4.428, 24.321], "face": "(0001)", "cells_in_the_ending": 2, "outer_planes_before_relaxing": "K, Te₂ at 2.4 Å", "on_the_relaxed_bare_face": "each element's outermost atom lies at a depth of 0.0 Å for K, 2.0 Å for Te and 3.7 Å for Er", "note": "The lattice lengths are the unstrained crystal's, and the bare levels the strained film's.", "hse06_gap_eV": 1.65, "r2scan_rvv10_gap_without_spin_orbit_coupling_eV": 1.6, "spin_orbit_coupling_included": true, "bare_ionisation_energy_eV": 1.63, "bare_electron_affinity_eV": -0.02}, "fit": "4 cells of KErTe₂(0001) on 7 of MoSe₂(0001), with [2-1-10] along [5-4-10], in 66.4 Å² and 132 atoms; the film is strained by −1.1% and −1.1% in the plane and +1.0% along its normal", "values": {"valence_offset_eV": 1.27, "conduction_offset_eV": 1.52, "work_of_separation_J_per_m2": 0.31, "shortest_distance_across_A": 3.27, "interface_dipole_eV": -2.49, "alignment": "staggered (type II), with the lower conduction edge in MoSe₂ and the higher valence edge in KErTe₂"}, "standard_errors": {}, "definitions": {"valence_offset_eV": "The film's valence edge less the substrate's.", "conduction_offset_eV": "The film's conduction edge less the substrate's.", "work_of_separation_J_per_m2": "The energy to part the interface into two relaxed slabs, with the film still strained.", "shortest_distance_across_A": "The shortest distance between an atom of the substrate and one of the film.", "interface_dipole_eV": "How far joining raises the film's levels against the substrate's, from where a common vacuum level puts them."}, "search": ["the learned potential PET-MAD, with D3's dispersion, relaxed 32 placings, and has a work of separation of 0.50 J/m² for this one", "MoSe₂ ends, before relaxing and in one cell of its face, in Se, Mo at 1.7 Å", "KErTe₂(0001) is made neutral by a partly filled outer plane, and ends, before relaxing and in 2 cells of its face, in K, Te₂ at 2.4 Å", "the potential has no spin, and was given Y in place of Er"], "other_endings": [], "bonding": "shortest distance across 3.27 Å (K–Se, the film's atom first); contacts within 1.17 times their covalent radii and 0.7 Å of both atoms' shortest: K–Se 9.0 per nm² at 3.27–3.58 Å", "structure": {"cell_A": [[-1.655, 8.6, 0.0], [-6.62, -5.733, 0.0], [0.0, 0.0, 64.0]], "symbols": "Se Mo Se Se Mo Se Se Mo Se Se Mo Se Se Mo Se Se Mo Se Se Mo Se Se Mo Se Se Mo Se Se Mo Se Se Mo Se Se Mo Se Se Mo Se Se Mo Se Se Mo Se Se Mo Se Se Mo Se Se Mo Se Se Mo Se Se Mo Se Se Mo Se Se Mo Se Se Mo Se Se Mo Se Se Mo Se Se Mo Se Se Mo Se Se Mo Se K Te Te Er Er Te Te K K Te Te Er Er Te Te K K Te Te Er Er Te Te K K Te Te Er Er Te Te K K Te Te Er Er Te Te K K Te Te Er Er Te Te K", "substrate_atoms": 84, "positions_from_the_learned_potential_A": [[-3.31, -1.91, 7.04], [-4.96, -0.96, 8.7], [-3.31, -1.91, 10.34], [-4.96, -0.96, 13.63], [-3.31, -1.91, 15.29], [-4.96, -0.96, 16.95], [-3.31, -1.91, 20.19], [-4.96, -0.96, 21.85], [-3.31, -1.91, 23.51], [-4.99, -0.98, 26.81], [-3.34, -1.94, 28.45], [-4.99, -0.98, 30.11], [-4.96, 0.96, 7.04], [-6.62, 1.91, 8.7], [-4.96, 0.95, 10.34], [-6.62, 1.91, 13.63], [-4.96, 0.96, 15.29], [-6.62, 1.91, 16.95], [-4.96, 0.96, 20.19], [-6.62, 1.91, 21.85], [-4.96, 0.96, 23.51], [-6.64, 1.89, 26.81], [-4.98, 0.93, 28.46], [-6.64, 1.89, 30.1], [-1.65, 0.96, 7.04], [-3.31, 1.91, 8.7], [-1.65, 0.95, 10.34], [-3.31, 1.91, 13.63], [-1.66, 0.96, 15.29], [-3.31, 1.91, 16.95], [-1.66, 0.96, 20.19], [-3.31, 1.91, 21.85], [-1.66, 0.96, 23.51], [-3.33, 1.89, 26.8], [-1.67, 0.93, 28.45], [-3.31, 1.9, 30.08], [-3.31, 3.82, 7.04], [-4.96, 4.78, 8.7], [-3.31, 3.82, 10.34], [-4.96, 4.78, 13.63], [-3.31, 3.82, 15.29], [-4.96, 4.78, 16.95], [-3.31, 3.82, 20.19], [-4.96, 4.78, 21.85], [-3.31, 3.82, 23.51], [-4.99, 4.76, 26.8], [-3.33, 3.82, 28.46], [-4.99, 4.76, 30.12], [-6.62, 3.82, 7.04], [-6.62, -3.82, 8.7], [-6.62, 3.82, 10.34], [-6.62, -3.82, 13.63], [-6.62, 3.82, 15.29], [-6.62, -3.82, 16.95], [-6.62, 3.82, 20.19], [-6.62, -3.82, 21.85], [-6.62, 3.82, 23.51], [-6.64, -3.84, 26.81], [-6.64, 3.81, 28.46], [-6.64, -3.84, 30.11], [-6.62, -1.91, 7.04], [-1.65, 4.78, 8.7], [-6.62, -1.91, 10.34], [-1.66, 4.78, 13.63], [-6.62, -1.91, 15.29], [-1.66, 4.78, 16.95], [-6.62, -1.91, 20.19], [-1.66, 4.78, 21.85], [-6.62, -1.91, 23.51], [-1.67, 4.76, 26.8], [-6.65, -1.93, 28.46], [-1.68, 4.76, 30.12], [-1.65, 6.69, 7.04], [-1.65, -0.96, 8.7], [-1.65, 6.69, 10.34], [-1.66, -0.96, 13.63], [-1.66, 6.69, 15.29], [-1.66, -0.96, 16.95], [-1.66, 6.69, 20.19], [-1.66, -0.96, 21.85], [-1.66, 6.69, 23.51], [-1.68, -0.98, 26.8], [-1.68, 6.66, 28.46], [-1.69, -0.99, 30.08], [-0.42, -0.25, 56.96], [-6.2, -3.56, 54.95], [-2.92, -0.78, 54.94], [-2.91, 5.93, 53.17], [-2.07, 1.66, 53.2], [-0.43, -0.26, 51.44], [-1.25, 4.04, 51.44], [-2.91, -0.74, 49.07], [-6.22, -3.61, 49.07], [-2.08, 1.65, 46.7], [-2.91, 5.95, 46.7], [-3.74, -3.13, 44.97], [-0.43, -0.26, 44.97], [-2.91, -0.74, 43.25], [-6.22, -3.61, 43.25], [-2.91, 5.95, 40.88], [-2.08, 1.65, 40.88], [-0.43, -0.26, 38.51], [-3.74, -3.13, 38.51], [-6.22, -3.6, 36.73], [-2.91, -0.76, 36.71], [-2.91, 5.93, 34.98], [-2.08, 1.68, 35.0], [-0.34, -0.18, 32.88], [-4.56, 1.18, 56.96], [-3.72, 3.6, 54.95], [-7.06, 0.65, 54.94], [-5.39, -1.23, 53.17], [-6.21, 3.1, 53.2], [-4.56, 1.17, 51.44], [-3.74, -3.13, 51.44], [-7.05, 0.69, 49.07], [-3.74, 3.56, 49.07], [-6.22, 3.08, 46.7], [-5.39, -1.22, 46.7], [-1.25, 4.04, 44.97], [-4.56, 1.17, 44.97], [-7.05, 0.69, 43.25], [-3.74, 3.56, 43.25], [-5.39, -1.22, 40.88], [-6.22, 3.08, 40.88], [-4.56, 1.17, 38.51], [-1.25, 4.04, 38.51], [-3.72, 3.58, 36.72], [-7.05, 0.68, 36.71], [-5.41, -1.27, 35.02], [-6.19, 3.12, 35.02], [-4.64, 1.09, 32.88]], "relaxed_positions_A": [[-3.31, -1.91, 7.04], [-4.96, -0.96, 8.7], [-3.31, -1.91, 10.34], [-4.96, -0.96, 13.63], [-3.31, -1.91, 15.29], [-4.96, -0.96, 16.95], [-3.31, -1.91, 20.19], [-4.96, -0.96, 21.85], [-3.31, -1.91, 23.51], [-4.99, -0.97, 26.75], [-3.34, -1.93, 28.4], [-4.98, -0.98, 30.06], [-4.96, 0.96, 7.04], [-6.62, 1.91, 8.7], [-4.96, 0.95, 10.34], [-6.62, 1.91, 13.63], [-4.96, 0.96, 15.29], [-6.62, 1.91, 16.95], [-4.96, 0.96, 20.19], [-6.62, 1.91, 21.85], [-4.96, 0.96, 23.51], [-6.63, 1.9, 26.75], [-4.98, 0.94, 28.4], [-6.63, 1.9, 30.06], [-1.65, 0.96, 7.04], [-3.31, 1.91, 8.7], [-1.65, 0.95, 10.34], [-3.31, 1.91, 13.63], [-1.66, 0.96, 15.29], [-3.31, 1.91, 16.95], [-1.66, 0.96, 20.19], [-3.31, 1.91, 21.85], [-1.66, 0.96, 23.51], [-3.32, 1.9, 26.75], [-1.66, 0.94, 28.4], [-3.31, 1.91, 30.04], [-3.31, 3.82, 7.04], [-4.96, 4.78, 8.7], [-3.31, 3.82, 10.34], [-4.96, 4.78, 13.63], [-3.31, 3.82, 15.29], [-4.96, 4.78, 16.95], [-3.31, 3.82, 20.19], [-4.96, 4.78, 21.85], [-3.31, 3.82, 23.51], [-4.98, 4.76, 26.74], [-3.32, 3.82, 28.4], [-4.98, 4.76, 30.06], [-6.62, 3.82, 7.04], [-6.62, -3.82, 8.7], [-6.62, 3.82, 10.34], [-6.62, -3.82, 13.63], [-6.62, 3.82, 15.29], [-6.62, -3.82, 16.95], [-6.62, 3.82, 20.19], [-6.62, -3.82, 21.85], [-6.62, 3.82, 23.51], [-6.63, -3.83, 26.75], [-6.63, 3.81, 28.41], [-6.63, -3.83, 30.06], [-6.62, -1.91, 7.04], [-1.65, 4.78, 8.7], [-6.62, -1.91, 10.34], [-1.66, 4.78, 13.63], [-6.62, -1.91, 15.29], [-1.66, 4.78, 16.95], [-6.62, -1.91, 20.19], [-1.66, 4.78, 21.85], [-6.62, -1.91, 23.51], [-1.67, 4.77, 26.74], [-6.64, -1.92, 28.41], [-1.67, 4.77, 30.07], [-1.65, 6.69, 7.04], [-1.65, -0.96, 8.7], [-1.65, 6.69, 10.34], [-1.66, -0.96, 13.63], [-1.66, 6.69, 15.29], [-1.66, -0.96, 16.95], [-1.66, 6.69, 20.19], [-1.66, -0.96, 21.85], [-1.66, 6.69, 23.51], [-1.67, -0.98, 26.74], [-1.67, 6.67, 28.4], [-1.69, -0.98, 30.04], [-0.42, -0.25, 56.92], [-6.2, -3.56, 54.9], [-2.92, -0.78, 54.9], [-2.91, 5.94, 53.13], [-2.08, 1.67, 53.15], [-0.43, -0.26, 51.39], [-1.26, 4.04, 51.39], [-2.91, -0.74, 49.02], [-6.22, -3.6, 49.02], [-2.08, 1.65, 46.65], [-2.91, 5.95, 46.65], [-3.74, -3.12, 44.93], [-0.43, -0.26, 44.93], [-2.91, -0.74, 43.2], [-6.22, -3.6, 43.2], [-2.91, 5.95, 40.83], [-2.08, 1.65, 40.83], [-0.43, -0.26, 38.47], [-3.74, -3.13, 38.47], [-6.23, -3.6, 36.75], [-2.92, -0.76, 36.71], [-2.92, 5.92, 34.99], [-2.09, 1.68, 35.03], [-0.37, -0.18, 32.92], [-4.56, 1.18, 56.92], [-3.72, 3.61, 54.9], [-7.06, 0.66, 54.9], [-5.4, -1.23, 53.13], [-6.21, 3.1, 53.15], [-4.57, 1.17, 51.39], [-3.74, -3.13, 51.39], [-7.05, 0.7, 49.02], [-3.74, 3.56, 49.02], [-6.22, 3.09, 46.65], [-5.39, -1.21, 46.65], [-1.26, 4.04, 44.93], [-4.57, 1.18, 44.93], [-7.05, 0.7, 43.2], [-3.74, 3.56, 43.2], [-5.39, -1.22, 40.83], [-6.22, 3.08, 40.83], [-4.57, 1.17, 38.47], [-1.26, 4.04, 38.47], [-3.73, 3.58, 36.74], [-7.06, 0.68, 36.71], [-5.42, -1.28, 35.02], [-6.2, 3.12, 35.06], [-4.64, 1.11, 32.92]], "largest_force_eV_per_A": 0.013}, "notes_on_the_results": {"warnings": ["KErTe₂'s bare levels, and so the dipole, are those of its partly filled plane, and may be far from a real surface's. So may the line-up, where the crystals hardly bond.", "The joined cell has next to no gap in r²SCAN, so the offsets depend on how the states there are filled."]}, "run_times": ["structure search with the learned potential PET-MAD and D3 (132 atoms): 127 s on 16 vCPUs (AMD EPYC).", "r²SCAN+rVV10 potentials and edges of a bulk crystal in our DFT code, 2 runs (4 to 6 atoms): 5 to 7 s each on 16 vCPUs (AMD EPYC).", "HSE06 band edges of a bulk crystal in our DFT code (6 atoms): 9 s on 16 vCPUs (AMD EPYC).", "HSE06 band edges of a bulk crystal in our DFT code (4 atoms): 27 s on 16 vCPUs (AMD EPYC).", "r²SCAN+rVV10 relaxation of a slab in our DFT code, 3 runs (48 to 132 atoms): 57 to 937 s each on 16 vCPUs (AMD EPYC).", "r²SCAN+rVV10 single point of a slab in our DFT code (132 atoms): 620 s on 60 vCPUs (Intel Xeon).", "r²SCAN+rVV10 single point of a slab in our DFT code, 2 runs (48 to 84 atoms): 74 to 103 s each on 16 vCPUs (AMD EPYC).", "r²SCAN+rVV10 single point of a slab in our DFT code, with no result as it stopped with an error, 2 runs: 732 to 763 s each on 16 vCPUs (AMD EPYC)."]}